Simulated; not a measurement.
{"material": "R-3c AlF₃(01-12) on Fm-3m HoN(100)", "family": "junctions of semiconductors and insulators", "design": {"substrate": "HoN", "film": "AlF3", "fit": 1}, "method": "One abrupt interface between two stoichiometric slabs in vacuum, at 0 K, with the film strained to the substrate. Indices are on the axes of each space group's standard setting. Each crystal was relaxed beforehand in r²SCAN+rVV10 in VASP. The learned potential PET-MAD ranked its faces and endings, and with D3 chose the arrangement, and but for magnetic metals and some other magnets set the film's thinning and inner displacements and each slab's far face, which DFT holds as they are. r²SCAN+rVV10 in our DFT code (PAW, 480 eV, dipole correction) relaxed up to 6 Å on each side of the interface, and the same atoms of each slab alone, for up to three pairs of endings. The values are those of the pair with the highest work of separation less the cost of its two cuts, which is the potential's less what the bare slabs gain in DFT. Band edges are those of the unstrained bulk crystals in HSE06, plus any spin–orbit shift from r²SCAN in VASP, lined up by the atoms' potentials in each slab's middle, and followed to the interface along any field there.", "check_against_measurements": {"summary": "The valence offsets were compared with published measurements on 103 pairs, whatever face was measured, and the conduction offsets on 40, many of them derived from measured gaps. They were 0.91 and 0.93 eV off (root mean square). Half of the valence offsets were within 0.38 eV, but 19 missed by over 1 eV, and the worst by 3.9 eV. Sorted afterwards, those with a face that is said to be made neutral by a partly filled plane, or with a warning of a field, did no better than predicting no change, and those with a gap of over 6 eV were about 1.2 eV off. The work and the dipole are unchecked. About a fifth of the library was added after this comparison: most of its magnets, ordered alloys and semimetals, every crystal of over 24 atoms, and those with Pr, Nd or a noble gas.", "properties": {"valence offset": {"bar": "missed, with a mean error in a change of 0.92 eV, against a bar of 0.35 and 1.76 for predicting no change", "least_change_taken_as_resolved": "0.95 eV"}, "conduction offset": {"bar": "missed, with a mean error in a change of 0.70 eV, against a bar of 0.35 and 1.42 for predicting no change", "least_change_taken_as_resolved": "0.95 eV"}}}, "known_limit": "Where our DFT code holds a lanthanide's 4f shell in the core, it uses pslibrary's PAW files with an added f projector. That projector was set by agreement with VASP, so a repeat in VASP isn't wholly independent. Our DFT code often warns that a k-mesh, which is shifted off Γ, lacks the crystal's symmetry. For 107 bulk crystals with that warning, the HSE06 gaps were within 0.1 eV of VASP's. Its effect on the slabs is untested.", "warnings": ["The 4f electrons of Ho are held in the core, as for a trivalent atom, by pslibrary's PAW files with an added f projector that was set by agreement with VASP.", "Nothing tests how far the two crystals would react in time, or whether this interface could be grown. Other faces, endings or oxygen contents can give very different values."], "caution": "Some of these results are doubtful; see the notes after them.", "substrate": {"formula": "HoN", "space_group": "Fm-3m", "lattice_lengths_A": [4.844, 4.844, 4.844], "face": "(100)", "cells_in_the_ending": 1, "outer_planes_before_relaxing": "HoN, HoN at 2.4 Å", "on_the_relaxed_bare_face": "each element's outermost atom lies at a depth of 0.0 Å for Ho and 0.0 Å for N", "hse06_gap_eV": 0.83, "r2scan_rvv10_gap_without_spin_orbit_coupling_eV": 0.37, "spin_orbit_coupling_included": true, "bare_ionisation_energy_eV": 3.92, "bare_electron_affinity_eV": 3.09}, "film": {"formula": "AlF3", "space_group": "R-3c", "lattice_lengths_A": [4.795, 4.795, 12.48], "face": "(01-12)", "cells_in_the_ending": 1, "outer_planes_before_relaxing": "F, F₂ at 1.4 Å, Al₂ at 1.7 Å, F₂ at 2.1 Å (the cut goes through a plane of F₂, and leaves it partly filled, with F)", "on_the_relaxed_bare_face": "each element's outermost atom lies at a depth of 0.0 Å for F and 1.6 Å for Al", "note": "The lattice lengths are the unstrained crystal's, and the bare levels the strained film's.", "hse06_gap_eV": 10.75, "r2scan_rvv10_gap_without_spin_orbit_coupling_eV": 9.22, "spin_orbit_coupling_included": false, "bare_ionisation_energy_eV": 13.59, "bare_electron_affinity_eV": 2.84}, "fit": "1 cell of AlF₃(01-12) on 2 of HoN(100), with [01-1-1] along [001], in 23.5 Å² and 88 atoms; the film is strained by +1.0% and −3.0% in the plane and +0.2% along its normal", "values": {"valence_offset_eV": -9.5, "conduction_offset_eV": 0.42, "work_of_separation_J_per_m2": 0.53, "shortest_distance_across_A": 2.38, "interface_dipole_eV": 0.18, "alignment": "straddling (type I), with the lower conduction edge in HoN and the higher valence edge in HoN"}, "standard_errors": {}, "definitions": {"valence_offset_eV": "The film's valence edge less the substrate's.", "conduction_offset_eV": "The film's conduction edge less the substrate's.", "work_of_separation_J_per_m2": "The energy to part the interface into two relaxed slabs, with the film still strained.", "shortest_distance_across_A": "The shortest distance between an atom of the substrate and one of the film.", "interface_dipole_eV": "How far joining raises the film's levels against the substrate's, from where a common vacuum level puts them."}, "search": ["the learned potential PET-MAD, with D3's dispersion, relaxed 32 placings, and has a work of separation of 1.03 J/m² for this one", "HoN ends, before relaxing and in one cell of its face, in HoN, HoN at 2.4 Å", "AlF₃ ends, before relaxing and in one cell of its face, in F, F₂ at 1.4 Å, Al₂ at 1.7 Å, F₂ at 2.1 Å (the cut goes through a plane of F₂, and leaves it partly filled, with F)", "the potential has no spin, and was given Y in place of Ho"], "other_endings": [], "bonding": "shortest distance across 2.38 Å (F–Ho, the film's atom first); contacts within 1.17 times their covalent radii and 0.7 Å of both atoms' shortest: F–Ho 4.3 per nm² at 2.38 Å", "structure": {"cell_A": [[3.425, 3.425, 0.0], [-3.425, 3.425, 0.0], [0.0, 0.0, 60.48]], "symbols": "Ho N Ho N Ho N Ho N Ho N Ho N Ho N Ho N Ho N Ho N Ho N Ho N Ho N Ho N Ho N Ho N Ho N Ho N Ho N Ho N F F F Al Al F F F F F F Al Al F F F F F F Al Al F F F F F F Al Al F F F F F F Al Al F F F F F F Al Al F F F", "substrate_atoms": 40, "positions_from_the_learned_potential_A": [[-1.71, 5.14, 7.65], [-0.0, 3.42, 7.69], [-3.42, 3.43, 10.05], [1.71, 1.71, 10.03], [1.71, 1.71, 12.51], [0.0, 0.0, 12.51], [0.0, 0.0, 14.94], [1.71, 1.71, 14.94], [-1.71, 5.14, 17.36], [-0.0, 3.43, 17.36], [0.0, 0.0, 19.78], [-1.71, 5.14, 19.78], [1.71, 1.71, 22.2], [0.0, 0.0, 22.2], [0.0, 0.0, 24.63], [-1.71, 5.14, 24.63], [-1.71, 5.14, 27.11], [3.42, 3.43, 27.11], [0.0, 6.85, 29.48], [1.7, 1.72, 29.43], [1.71, 5.14, 7.65], [3.42, 3.42, 7.69], [0.0, 3.43, 10.05], [1.71, 5.14, 10.03], [-1.71, 1.71, 12.51], [0.0, 3.43, 12.51], [0.0, 3.43, 14.94], [-1.71, 1.71, 14.94], [1.71, 5.14, 17.36], [-0.0, 6.85, 17.36], [0.0, 3.43, 19.78], [1.71, 5.14, 19.78], [-1.71, 1.71, 22.2], [0.0, 3.43, 22.2], [0.0, 3.43, 24.63], [1.71, 5.14, 24.63], [1.71, 5.14, 27.11], [-0.0, 3.43, 27.07], [0.0, 3.42, 29.61], [1.71, 5.14, 29.43], [0.2, 1.68, 52.83], [-1.2, 4.26, 51.43], [0.15, 6.29, 51.48], [0.45, 1.22, 51.24], [0.4, 4.66, 50.88], [-1.31, 1.54, 50.79], [0.81, 2.95, 50.72], [-0.03, 4.97, 49.23], [0.66, 0.84, 49.38], [1.98, 4.13, 47.93], [-0.12, 2.81, 47.94], [0.27, 4.51, 47.53], [0.27, 1.09, 47.62], [-1.45, 4.89, 47.22], [-2.79, 2.8, 47.21], [-0.14, 1.37, 45.83], [0.53, 4.1, 45.84], [-1.58, 4.0, 44.45], [-0.25, 6.1, 44.46], [0.13, 0.95, 44.1], [0.13, 4.38, 44.1], [1.84, 4.76, 43.75], [0.5, 2.66, 43.75], [-0.27, 4.66, 42.37], [0.39, 0.54, 42.37], [1.71, 3.87, 40.98], [-0.39, 2.54, 40.99], [-0.01, 4.24, 40.64], [-0.01, 0.82, 40.64], [-1.72, 4.62, 40.29], [0.37, 5.95, 40.28], [-0.41, 1.1, 38.91], [0.26, 3.83, 38.91], [-1.85, 3.68, 37.51], [-0.54, 5.79, 37.5], [-0.15, 0.65, 37.24], [-0.14, 4.07, 37.18], [1.57, 4.44, 36.77], [0.22, 2.35, 36.77], [-0.56, 4.34, 35.35], [0.17, 0.17, 35.5], [1.4, 3.6, 33.94], [-0.73, 2.2, 33.99], [-0.36, 3.95, 33.6], [-0.3, 0.5, 33.9], [-2.13, 4.32, 33.28], [-0.04, 5.72, 33.23], [-0.09, 3.51, 31.95]], "relaxed_positions_A": [[-1.71, 5.14, 7.65], [-0.0, 3.42, 7.69], [-3.42, 3.43, 10.05], [1.71, 1.71, 10.03], [1.71, 1.71, 12.51], [0.0, 0.0, 12.51], [0.0, 0.0, 14.94], [1.71, 1.71, 14.94], [-1.71, 5.14, 17.36], [0.0, 3.43, 17.36], [0.0, 0.0, 19.78], [-1.71, 5.14, 19.78], [1.71, 1.71, 22.2], [0.0, 0.0, 22.2], [0.0, 0.0, 24.63], [-1.71, 5.14, 24.63], [-1.71, 5.13, 27.05], [3.43, 3.42, 27.08], [0.01, 6.84, 29.38], [1.71, 1.71, 29.37], [1.71, 5.14, 7.65], [3.42, 3.42, 7.69], [0.0, 3.43, 10.05], [1.71, 5.14, 10.03], [-1.71, 1.71, 12.51], [0.0, 3.43, 12.51], [0.0, 3.43, 14.94], [-1.71, 1.71, 14.94], [1.71, 5.14, 17.36], [0.0, 6.85, 17.36], [0.0, 3.43, 19.78], [1.71, 5.14, 19.78], [-1.71, 1.71, 22.2], [0.0, 3.43, 22.2], [0.0, 3.43, 24.63], [1.71, 5.14, 24.63], [1.72, 5.13, 27.05], [0.0, 3.42, 27.05], [0.01, 3.41, 29.48], [1.73, 5.12, 29.38], [0.16, 1.7, 52.73], [-1.23, 4.27, 51.33], [0.11, 6.3, 51.38], [0.41, 1.24, 51.14], [0.37, 4.67, 50.78], [-1.34, 1.55, 50.69], [0.78, 2.96, 50.62], [-0.06, 4.99, 49.13], [0.62, 0.85, 49.27], [1.94, 4.15, 47.83], [-0.15, 2.82, 47.84], [0.23, 4.52, 47.43], [0.24, 1.1, 47.51], [-1.49, 4.91, 47.12], [-2.82, 2.81, 47.11], [-0.17, 1.38, 45.73], [0.49, 4.11, 45.73], [-1.62, 4.02, 44.35], [-0.29, 6.11, 44.36], [0.09, 0.97, 44.0], [0.09, 4.39, 44.0], [1.8, 4.77, 43.65], [0.47, 2.68, 43.64], [-0.31, 4.67, 42.27], [0.36, 0.55, 42.27], [1.67, 3.88, 40.88], [-0.42, 2.55, 40.89], [-0.04, 4.26, 40.54], [-0.04, 0.83, 40.54], [-1.76, 4.64, 40.19], [0.33, 5.97, 40.18], [-0.44, 1.11, 38.8], [0.22, 3.84, 38.8], [-1.88, 3.71, 37.43], [-0.57, 5.81, 37.43], [-0.18, 0.67, 37.1], [-0.19, 4.1, 37.03], [1.53, 4.48, 36.71], [0.2, 2.38, 36.71], [-0.59, 4.36, 35.28], [0.1, 0.22, 35.39], [1.38, 3.64, 33.9], [-0.73, 2.24, 33.93], [-0.36, 3.97, 33.45], [-0.33, 0.53, 33.73], [-2.13, 4.34, 33.22], [-0.06, 5.74, 33.18], [-0.08, 3.51, 31.86]], "largest_force_eV_per_A": 0.034}, "notes_on_the_results": {"warnings": ["AlF₃'s bare levels, and so the dipole, are those of its partly filled plane, and may be far from a real surface's. So may the line-up, where the crystals hardly bond."]}, "run_times": ["structure search with the learned potential PET-MAD and D3 (88 atoms): 250 s on 16 vCPUs (AMD EPYC).", "r²SCAN+rVV10 potentials and edges of a bulk crystal in our DFT code, 2 runs (2 to 8 atoms): 5 to 9 s each on 16 vCPUs (AMD EPYC).", "HSE06 band edges of a bulk crystal in our DFT code (2 atoms): 7 s on 16 vCPUs (AMD EPYC).", "HSE06 band edges of a bulk crystal in our DFT code (8 atoms): 10 s on 16 vCPUs (Intel Xeon).", "r²SCAN+rVV10 relaxation of a slab in our DFT code, 3 runs (40 to 88 atoms): 34 to 379 s each on 16 vCPUs (AMD EPYC, Intel Xeon).", "r²SCAN+rVV10 single point of a slab in our DFT code, 3 runs (40 to 88 atoms): 36 to 153 s each on 16 vCPUs (AMD EPYC)."]}